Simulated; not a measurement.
{"material": "Fdd2 Au₂O₃(110) on I4₁/amd BaCu₂O₂(001)", "family": "junctions of semiconductors and insulators", "design": {"substrate": "BaCu2O2", "film": "Au2O3", "fit": 1}, "method": "One abrupt interface between two stoichiometric slabs in vacuum, at 0 K, with the film strained to the substrate. Indices are on the axes of each space group's standard setting. Each crystal was relaxed beforehand in r²SCAN+rVV10 in VASP. The learned potential PET-MAD ranked its faces and endings, and with D3 chose the arrangement, and but for magnetic metals and some other magnets set the film's thinning and inner displacements and each slab's far face, which DFT holds as they are. r²SCAN+rVV10 in our DFT code (PAW, 480 eV, dipole correction) relaxed up to 6 Å on each side of the interface, and the same atoms of each slab alone, for up to three pairs of endings. The values are those of the pair with the highest work of separation less the cost of its two cuts, which is the potential's less what the bare slabs gain in DFT. Band edges are those of the unstrained bulk crystals in HSE06, plus any spin–orbit shift from r²SCAN in VASP, lined up by the atoms' potentials in each slab's middle, and followed to the interface along any field there.", "check_against_measurements": {"summary": "The valence offsets were compared with published measurements on 103 pairs, whatever face was measured, and the conduction offsets on 40, many of them derived from measured gaps. They were 0.91 and 0.93 eV off (root mean square). Half of the valence offsets were within 0.38 eV, but 19 missed by over 1 eV, and the worst by 3.9 eV. Sorted afterwards, those with a face that is said to be made neutral by a partly filled plane, or with a warning of a field, did no better than predicting no change, and those with a gap of over 6 eV were about 1.2 eV off. The work and the dipole are unchecked. About a fifth of the library was added after this comparison: most of its magnets, ordered alloys and semimetals, every crystal of over 24 atoms, and those with Pr, Nd or a noble gas.", "properties": {"valence offset": {"bar": "missed, with a mean error in a change of 0.92 eV, against a bar of 0.35 and 1.76 for predicting no change", "least_change_taken_as_resolved": "0.95 eV"}, "conduction offset": {"bar": "missed, with a mean error in a change of 0.70 eV, against a bar of 0.35 and 1.42 for predicting no change", "least_change_taken_as_resolved": "0.95 eV"}}}, "known_limit": "Our DFT code often warns that a k-mesh, which is shifted off Γ, lacks the crystal's symmetry. For 107 bulk crystals with that warning, the HSE06 gaps were within 0.1 eV of VASP's. Its effect on the slabs is untested.", "warnings": ["Nothing tests how far the two crystals would react in time, or whether this interface could be grown. Other faces, endings or oxygen contents can give very different values."], "caution": "Some of these results are doubtful; see the notes after them.", "substrate": {"formula": "BaCu2O2", "space_group": "I4_1/amd", "lattice_lengths_A": [5.693, 5.693, 10.027], "face": "(001)", "cells_in_the_ending": 1, "outer_planes_before_relaxing": "Cu, BaO₂ at 1.3 Å, Cu₂ at 2.5 Å (the cut goes through a plane of Cu₂, and leaves it partly filled, with Cu)", "on_the_relaxed_bare_face": "each element's outermost atom lies at a depth of 0.0 Å for Ba, 0.0 Å for O and 0.0 Å for Cu", "hse06_gap_eV": 2.58, "r2scan_rvv10_gap_without_spin_orbit_coupling_eV": 1.58, "spin_orbit_coupling_included": true, "bare_ionisation_energy_eV": 4.2, "bare_electron_affinity_eV": 1.62}, "film": {"formula": "Au2O3", "space_group": "Fdd2", "lattice_lengths_A": [10.542, 12.862, 3.847], "face": "(110)", "cells_in_the_ending": 1, "outer_planes_before_relaxing": "O, Au at 0.7 Å, AuO₂ at 1.4 Å, AuO₂ at 2.7 Å (the cut goes through a plane of O₂, and leaves it partly filled, with O)", "on_the_relaxed_bare_face": "each element's outermost atom lies at a depth of 0.0 Å for O and 0.9 Å for Au", "note": "The lattice lengths are the unstrained crystal's, and the bare levels the strained film's.", "hse06_gap_eV": 2.5, "r2scan_rvv10_gap_without_spin_orbit_coupling_eV": 1.28, "spin_orbit_coupling_included": true, "bare_ionisation_energy_eV": 8.17, "bare_electron_affinity_eV": 5.67}, "fit": "2 cells of Au₂O₃(110) on 2 of BaCu₂O₂(001), with [001] along [110], in 64.8 Å² and 200 atoms; the film is strained by +4.6% and −3.2% in the plane and −0.4% along its normal", "values": {"valence_offset_eV": -0.38, "conduction_offset_eV": -0.46, "work_of_separation_J_per_m2": 2.45, "shortest_distance_across_A": 1.87, "interface_dipole_eV": 3.59, "alignment": "staggered (type II), with the lower conduction edge in Au₂O₃ and the higher valence edge in BaCu₂O₂"}, "standard_errors": {}, "definitions": {"valence_offset_eV": "The film's valence edge less the substrate's.", "conduction_offset_eV": "The film's conduction edge less the substrate's.", "work_of_separation_J_per_m2": "The energy to part the interface into two relaxed slabs, with the film still strained.", "shortest_distance_across_A": "The shortest distance between an atom of the substrate and one of the film.", "interface_dipole_eV": "How far joining raises the film's levels against the substrate's, from where a common vacuum level puts them."}, "search": ["the learned potential PET-MAD, with D3's dispersion, relaxed 32 placings, and has a work of separation of 2.42 J/m² for this one", "BaCu₂O₂ ends, before relaxing and in one cell of its face, in Cu, BaO₂ at 1.3 Å, Cu₂ at 2.5 Å (the cut goes through a plane of Cu₂, and leaves it partly filled, with Cu)", "Au₂O₃ ends, before relaxing and in one cell of its face, in O, Au at 0.7 Å, AuO₂ at 1.4 Å, AuO₂ at 2.7 Å (the cut goes through a plane of O₂, and leaves it partly filled, with O)"], "other_endings": [], "bonding": "shortest distance across 1.87 Å (O–Cu, the film's atom first); contacts within 1.17 times their covalent radii and 0.7 Å of both atoms' shortest: O–Cu 6.2 per nm² at 1.87–2.26 Å, Au–O 3.1 per nm² at 2.03–2.04 Å, O–Ba 3.1 per nm² at 2.54–2.67 Å, Au–Ba 1.5 per nm² at 3.18 Å", "structure": {"cell_A": [[5.693, 5.693, 0.0], [-5.693, 5.693, 0.0], [0.0, 0.0, 57.6]], "symbols": "Cu O Ba O Cu Cu O Ba O Cu Cu O Ba O Cu Cu O Ba O Cu Cu O Ba O Cu Cu O Ba O Cu Cu O Ba O Cu Cu O Ba O Cu Cu O Ba O Cu Cu O Ba O Cu Cu O Ba O Cu Cu O Ba O Cu Cu O Ba O Cu Cu O Ba O Cu Cu O Ba O Cu Cu O Ba O Cu O Au O Au O O Au O Au O O Au O Au O O Au O Au O O Au O Au O O Au O Au O O Au O Au O O Au O Au O O Au O Au O O Au O Au O O Au O Au O O Au O Au O O Au O Au O O Au O Au O O Au O Au O O Au O Au O O Au O Au O O Au O Au O O Au O Au O O Au O Au O O Au O Au O O Au O Au O O Au O Au O O Au O Au O", "substrate_atoms": 80, "positions_from_the_learned_potential_A": [[-0.01, 1.82, 7.28], [5.66, 5.71, 7.25], [-2.85, 5.62, 7.22], [2.84, 2.89, 7.63], [-1.5, 8.59, 8.83], [1.48, 2.89, 8.83], [-0.01, 2.95, 9.9], [-0.01, 0.01, 9.86], [2.84, 5.7, 9.94], [2.84, 4.25, 11.08], [-2.85, 7.14, 11.09], [2.85, 2.85, 12.29], [0.0, 2.85, 12.4], [5.69, 5.69, 12.5], [-4.27, 5.69, 13.65], [-1.42, 5.69, 13.65], [-2.85, 5.69, 14.8], [2.85, 2.85, 14.9], [-0.0, 8.54, 15.01], [0.0, 1.42, 16.16], [-0.0, 4.27, 16.16], [0.0, 0.0, 17.31], [-2.85, 5.69, 17.41], [2.85, 2.85, 17.52], [-1.42, 8.54, 18.66], [1.42, 2.85, 18.66], [0.0, 2.85, 19.81], [0.0, 0.0, 19.92], [2.85, 5.69, 20.02], [2.85, 4.29, 21.22], [-2.85, 7.11, 21.21], [2.83, 2.85, 22.35], [0.07, 2.85, 22.61], [-5.59, 5.68, 22.35], [-4.19, 5.62, 23.53], [-1.51, 5.65, 23.46], [-2.81, 5.26, 24.64], [2.63, 3.42, 25.61], [-0.44, 1.33, 24.62], [-0.1, 5.7, 25.6], [-0.01, 7.51, 7.28], [-0.04, 5.71, 7.25], [2.85, 5.62, 7.22], [-2.85, 2.89, 7.63], [-1.5, 2.9, 8.83], [1.48, 8.59, 8.83], [-0.01, 8.65, 9.9], [-0.01, 5.7, 9.86], [-2.85, 5.7, 9.94], [-2.85, 4.25, 11.08], [2.85, 7.14, 11.09], [-2.85, 2.85, 12.29], [0.0, 8.54, 12.4], [-0.0, 5.69, 12.5], [1.42, 5.69, 13.65], [4.27, 5.69, 13.65], [2.85, 5.69, 14.8], [2.85, 8.54, 14.9], [-0.0, 2.85, 15.01], [0.0, 7.12, 16.16], [-0.0, 9.96, 16.16], [0.0, 5.69, 17.31], [2.85, 5.69, 17.41], [2.85, 8.54, 17.52], [-1.42, 2.85, 18.66], [1.42, 8.54, 18.66], [0.0, 8.54, 19.81], [0.0, 5.69, 19.92], [-2.85, 5.69, 20.02], [-2.84, 4.27, 21.19], [2.84, 7.11, 21.19], [-2.83, 2.84, 22.33], [-0.09, 8.61, 22.68], [-0.12, 5.83, 22.33], [1.43, 5.72, 23.24], [4.32, 5.81, 23.43], [2.79, 5.62, 24.36], [2.91, 8.24, 25.1], [-0.3, 3.9, 25.81], [0.41, 0.45, 26.13], [-0.93, 10.04, 50.38], [-2.43, 6.12, 49.44], [-0.33, 2.84, 49.18], [0.52, 1.08, 49.06], [-4.07, 4.9, 49.03], [1.53, 8.1, 47.93], [3.2, 6.99, 47.85], [4.93, 6.05, 47.63], [-3.91, 4.26, 47.06], [-1.87, 2.54, 46.42], [-3.94, 6.12, 46.42], [-0.08, 0.44, 45.7], [1.71, 9.37, 45.14], [2.67, 7.63, 44.95], [3.73, 5.91, 44.91], [-5.0, 6.1, 43.83], [-3.28, 5.05, 43.79], [-1.54, 4.07, 43.57], [0.91, 2.31, 43.05], [0.16, 9.09, 42.34], [3.75, 6.99, 42.34], [-0.93, 4.15, 41.63], [0.85, 1.7, 41.1], [-3.88, 5.65, 40.89], [-2.83, 3.93, 40.85], [2.68, 6.96, 39.77], [4.4, 5.91, 39.73], [0.44, 10.63, 39.51], [-2.8, 3.17, 38.99], [-0.71, 1.41, 38.28], [-2.81, 5.01, 38.28], [-4.64, 5.01, 37.56], [2.83, 8.26, 37.04], [3.79, 6.51, 36.83], [-0.85, 10.48, 36.79], [-3.88, 4.98, 35.7], [-2.16, 3.93, 35.66], [-0.43, 2.95, 35.45], [-3.67, 6.88, 34.93], [1.28, 7.97, 34.21], [4.87, 5.87, 34.22], [0.19, 3.03, 33.5], [-3.72, 6.27, 32.98], [-2.76, 4.53, 32.76], [-1.71, 2.81, 32.73], [3.82, 5.87, 31.64], [-0.16, 10.5, 31.6], [1.57, 9.53, 31.35], [-1.65, 2.09, 30.86], [-5.2, 6.01, 30.19], [-1.7, 3.91, 30.14], [-3.5, 3.87, 29.37], [4.11, 7.25, 28.91], [5.01, 5.5, 28.68], [0.31, 9.47, 28.5], [-2.72, 3.67, 27.55], [-0.86, 2.93, 27.51], [0.87, 1.98, 27.21], [-2.59, 5.96, 26.55], [0.23, 10.11, 25.41], [-3.78, 7.19, 50.38], [0.42, 8.96, 49.44], [2.52, 5.68, 49.18], [3.36, 3.93, 49.06], [-1.22, 7.75, 49.03], [-1.32, 5.26, 47.93], [0.35, 4.14, 47.85], [2.09, 3.2, 47.63], [-1.06, 7.11, 47.06], [0.98, 5.39, 46.42], [-1.09, 8.97, 46.42], [2.77, 3.29, 45.7], [-1.14, 6.52, 45.14], [-0.17, 4.79, 44.95], [0.88, 3.06, 44.91], [-2.15, 8.95, 43.83], [-0.43, 7.89, 43.79], [1.3, 6.92, 43.57], [3.76, 5.15, 43.05], [-2.69, 6.24, 42.34], [0.9, 4.14, 42.34], [1.92, 6.99, 41.63], [3.7, 4.54, 41.1], [-1.04, 8.5, 40.89], [0.02, 6.77, 40.85], [-0.17, 4.12, 39.77], [1.55, 3.06, 39.73], [-2.41, 7.78, 39.51], [0.05, 6.02, 38.99], [2.14, 4.26, 38.28], [0.04, 7.85, 38.28], [-1.79, 7.86, 37.56], [-0.01, 5.41, 37.04], [0.95, 3.67, 36.83], [-3.69, 7.64, 36.79], [-1.03, 7.83, 35.7], [0.69, 6.77, 35.66], [2.42, 5.8, 35.45], [-0.82, 9.73, 34.93], [-1.57, 5.12, 34.21], [2.02, 3.02, 34.22], [3.04, 5.87, 33.5], [-0.88, 9.12, 32.98], [0.08, 7.38, 32.76], [1.13, 5.65, 32.73], [0.96, 2.96, 31.67], [-3.0, 7.63, 31.63], [-1.27, 6.65, 31.39], [1.15, 4.84, 30.89], [-2.39, 8.82, 30.2], [1.18, 6.67, 30.16], [-0.65, 6.72, 29.44], [1.04, 4.12, 29.04], [2.11, 2.5, 28.77], [-2.48, 6.55, 28.51], [0.11, 6.78, 27.62], [1.99, 5.97, 27.53], [3.73, 5.06, 27.2], [0.15, 8.59, 26.68], [0.04, 7.49, 25.02]], "relaxed_positions_A": [[-0.01, 1.82, 7.28], [5.66, 5.71, 7.25], [-2.85, 5.62, 7.22], [2.84, 2.89, 7.63], [-1.5, 8.59, 8.83], [1.48, 2.89, 8.83], [-0.01, 2.95, 9.9], [-0.01, 0.01, 9.86], [2.84, 5.7, 9.94], [2.84, 4.25, 11.08], [-2.85, 7.14, 11.09], [2.85, 2.85, 12.29], [0.0, 2.85, 12.4], [5.69, 5.69, 12.5], [-4.27, 5.69, 13.65], [-1.42, 5.69, 13.65], [-2.85, 5.69, 14.8], [2.85, 2.85, 14.9], [0.0, 8.54, 15.01], [0.0, 1.42, 16.16], [0.0, 4.27, 16.16], [0.0, 0.0, 17.31], [-2.85, 5.69, 17.41], [2.85, 2.85, 17.52], [-1.42, 8.54, 18.66], [1.42, 2.85, 18.66], [0.0, 2.85, 19.81], [0.0, 0.0, 19.92], [2.85, 5.69, 20.02], [2.87, 4.32, 21.26], [-2.85, 7.11, 21.22], [2.85, 2.86, 22.37], [0.05, 2.85, 22.56], [-5.64, 5.65, 22.38], [-4.21, 5.6, 23.51], [-1.48, 5.65, 23.49], [-2.82, 5.32, 24.63], [2.62, 3.4, 25.53], [-0.5, 1.31, 24.61], [-0.13, 5.7, 25.6], [-0.01, 7.51, 7.28], [-0.04, 5.71, 7.25], [2.85, 5.62, 7.22], [-2.85, 2.89, 7.63], [-1.5, 2.9, 8.83], [1.48, 8.59, 8.83], [-0.01, 8.65, 9.9], [-0.01, 5.7, 9.86], [-2.85, 5.7, 9.94], [-2.85, 4.25, 11.08], [2.85, 7.14, 11.09], [-2.85, 2.85, 12.29], [0.0, 8.54, 12.4], [0.0, 5.69, 12.5], [1.42, 5.69, 13.65], [4.27, 5.69, 13.65], [2.85, 5.69, 14.8], [2.85, 8.54, 14.9], [0.0, 2.85, 15.01], [0.0, 7.12, 16.16], [0.0, 9.96, 16.16], [0.0, 5.69, 17.31], [2.85, 5.69, 17.41], [2.85, 8.54, 17.52], [-1.42, 2.85, 18.66], [1.42, 8.54, 18.66], [0.0, 8.54, 19.81], [0.0, 5.69, 19.92], [-2.85, 5.69, 20.02], [-2.85, 4.28, 21.2], [2.85, 7.1, 21.2], [-2.82, 2.84, 22.32], [-0.08, 8.56, 22.61], [-0.1, 5.75, 22.35], [1.48, 5.73, 23.21], [4.29, 5.81, 23.44], [2.79, 5.69, 24.4], [2.87, 8.31, 25.06], [-0.31, 3.91, 25.79], [0.42, 0.46, 26.12], [-0.93, 10.03, 50.34], [-2.43, 6.11, 49.39], [-0.33, 2.83, 49.14], [0.52, 1.08, 49.02], [-4.07, 4.9, 48.99], [1.53, 8.09, 47.89], [3.2, 6.98, 47.81], [4.93, 6.04, 47.58], [-3.91, 4.26, 47.02], [-1.87, 2.53, 46.37], [-3.94, 6.11, 46.38], [-0.08, 0.44, 45.66], [1.71, 9.36, 45.1], [2.67, 7.62, 44.91], [3.73, 5.9, 44.87], [-5.0, 6.09, 43.78], [-3.28, 5.04, 43.74], [-1.54, 4.06, 43.53], [0.91, 2.3, 43.01], [0.16, 9.08, 42.29], [3.75, 6.98, 42.3], [-0.93, 4.14, 41.58], [0.85, 1.69, 41.06], [-3.88, 5.64, 40.84], [-2.83, 3.92, 40.81], [2.68, 6.96, 39.72], [4.4, 5.9, 39.68], [0.44, 10.62, 39.47], [-2.8, 3.16, 38.95], [-0.71, 1.4, 38.23], [-2.81, 5.0, 38.23], [-4.64, 5.0, 37.52], [2.83, 8.25, 37.0], [3.79, 6.51, 36.78], [-0.85, 10.48, 36.75], [-3.88, 4.98, 35.66], [-2.16, 3.92, 35.62], [-0.43, 2.95, 35.41], [-3.67, 6.88, 34.89], [1.27, 7.96, 34.17], [4.87, 5.86, 34.17], [0.19, 3.02, 33.46], [-3.72, 6.27, 32.94], [-2.76, 4.52, 32.72], [-1.71, 2.8, 32.69], [3.82, 5.86, 31.6], [-0.16, 10.49, 31.55], [1.57, 9.53, 31.31], [-1.66, 2.07, 30.82], [-5.22, 5.99, 30.13], [-1.71, 3.89, 30.1], [-3.51, 3.86, 29.34], [4.07, 7.23, 28.86], [4.98, 5.48, 28.64], [0.29, 9.46, 28.48], [-2.74, 3.67, 27.51], [-0.89, 2.9, 27.47], [0.89, 2.01, 27.16], [-2.6, 5.97, 26.55], [0.3, 10.12, 25.41], [-3.78, 7.18, 50.34], [0.42, 8.96, 49.39], [2.52, 5.67, 49.14], [3.36, 3.92, 49.02], [-1.22, 7.74, 48.99], [-1.32, 5.25, 47.89], [0.35, 4.13, 47.81], [2.09, 3.19, 47.58], [-1.06, 7.1, 47.02], [0.98, 5.38, 46.37], [-1.09, 8.96, 46.38], [2.77, 3.28, 45.66], [-1.14, 6.52, 45.1], [-0.17, 4.78, 44.91], [0.88, 3.05, 44.87], [-2.15, 8.94, 43.78], [-0.43, 7.88, 43.74], [1.3, 6.91, 43.53], [3.76, 5.15, 43.01], [-2.69, 6.23, 42.29], [0.9, 4.13, 42.3], [1.92, 6.98, 41.58], [3.7, 4.54, 41.06], [-1.04, 8.49, 40.84], [0.02, 6.76, 40.81], [-0.17, 4.11, 39.72], [1.55, 3.06, 39.68], [-2.41, 7.77, 39.47], [0.05, 6.01, 38.95], [2.14, 4.25, 38.23], [0.04, 7.84, 38.23], [-1.79, 7.85, 37.52], [-0.01, 5.4, 37.0], [0.95, 3.66, 36.78], [-3.7, 7.63, 36.75], [-1.04, 7.82, 35.66], [0.69, 6.77, 35.62], [2.42, 5.79, 35.41], [-0.82, 9.72, 34.89], [-1.57, 5.12, 34.17], [2.02, 3.02, 34.17], [3.04, 5.87, 33.46], [-0.88, 9.11, 32.94], [0.08, 7.37, 32.72], [1.13, 5.65, 32.69], [0.95, 2.96, 31.63], [-3.01, 7.62, 31.59], [-1.28, 6.64, 31.36], [1.14, 4.84, 30.85], [-2.4, 8.81, 30.16], [1.17, 6.65, 30.11], [-0.67, 6.71, 29.42], [1.02, 4.12, 29.0], [2.1, 2.51, 28.74], [-2.5, 6.55, 28.5], [0.07, 6.76, 27.59], [1.93, 5.93, 27.49], [3.68, 5.01, 27.2], [0.13, 8.58, 26.66], [0.03, 7.47, 25.0]], "largest_force_eV_per_A": 0.048}, "notes_on_the_results": {"warnings": ["BaCu₂O₂'s bare levels, and so the dipole, are those of its partly filled plane, and may be far from a real surface's. So may the line-up, where the crystals hardly bond.", "Alone, the slab of Au₂O₃ has states deep in its gap, as a face that isn't fully reconstructed does. Its bare levels, the dipole and the work may therefore be far from a real surface's, and so may the line-up where the crystals hardly bond.", "The joined cell has next to no gap in r²SCAN, so the offsets depend on how the states there are filled.", "The joined cell has rearranged, moving an atom of O in BaCu₂O₂ by 4.2 Å and an atom of O in Au₂O₃ by 2.8 Å, and another search could end elsewhere.", "Alone, the slab of BaCu₂O₂ has rearranged, moving an atom of Cu by 1.2 Å. Its bare levels are that slab's, and the work is measured against it.", "Alone, the slab of Au₂O₃ has rearranged, moving an atom of O by 3.1 Å, much as in the joined cell. Its bare levels are that slab's, and the work is measured against it."]}, "run_times": ["structure search with the learned potential PET-MAD and D3 (200 atoms): 711 s on 16 vCPUs (AMD EPYC).", "r²SCAN+rVV10 potentials and edges of a bulk crystal in our DFT code, 2 runs (10 atoms): 6 to 10 s each on 16 vCPUs (AMD EPYC).", "HSE06 band edges of a bulk crystal in our DFT code, 2 runs (10 atoms): 7 to 13 s each on 16 vCPUs (AMD EPYC).", "r²SCAN+rVV10 relaxation of a slab in our DFT code, 3 runs (80 to 200 atoms): 128 to 1,042 s each on 16 vCPUs (AMD EPYC, Intel Xeon).", "r²SCAN+rVV10 single point of a slab in our DFT code (200 atoms): 532 s on 60 vCPUs (Intel Xeon).", "r²SCAN+rVV10 single point of a slab in our DFT code, 2 runs (80 to 120 atoms): 161 to 287 s each on 16 vCPUs (Intel Xeon)."]}